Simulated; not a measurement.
{"formula": "Fr2KSbI6", "space_group": "Fm-3m", "property": "orbital make-up of the electronic states", "method": {"name": "r²SCAN+rVV10, with Löwdin's projections of the states", "program": "our DFT code", "known_error": "In our tests on 61 crystals, our DFT code and VASP agreed within 0.05 eV on a centre and 1 point on a share nine times in ten, but another choice of orbitals often changes a share by 10 to 60% of itself, and typically moves a centre by 0.1 eV, or by 0.3 for an early metal's d and 0.7 for a metal's p."}, "notes": ["Our DFT code projects the states on free atoms' orbitals, made orthogonal by Löwdin's method, and our own script averages over energy, so counts and shares are approximate.", "A shell's centre is the mean energy of the middle 80% of its filled states, over all its element's atoms, and its marks are the means around their 10% and 90% points. Its count includes its share of the bonds, so a formally empty shell has one too.", "Energies are from the valence-band top, and states are counted down to −17 eV. A shell may have gaps between its marks, so its centre is a mean and needn't be a level. Weight in a distant band can pull a mark far out, and the centre too.", "The shares of the highest filled and the lowest empty state are means over any states that are degenerate with them. Those within 0.3 eV can differ, since a flatter band nearby can outweigh that state.", "The rest of the states lies in shells that aren't named, such as most elements' outer s, or in no orbital, as between the atoms. Most metals' empty p shells aren't projected on, so their neighbours' counts and shares take in part of that weight.", "These states are calculated without spin–orbit coupling, which would split I 5p and Sb 5p.", "The remaining notes are on the crystal's structure and ground state.", "Nearly all the compounds of Fr from which the hull is built are copies of like elements' compounds, so a missing competing phase is likelier than usual.", "The gap of a halide in r²SCAN+rVV10 is typically 25 to 35% too narrow, by our tests.", "With spin–orbit coupling a gap in r²SCAN+rVV10 is usually too narrow, so it needn't be nearer the real one than the gap without."], "structure": {"cell": {"a": 12.518}, "sites": [["Fr", "8c", 0.25, 0.25, 0.25], ["K", "4a", 0, 0, 0], ["Sb", "4b", 0.5, 0.5, 0.5], ["I", "24e", 0.2611, 0, 0]], "relaxed_in": "r²SCAN+rVV10", "starting_structure": "a guess, made by putting other elements into another crystal's structure, with its cell estimated from like compounds, by learned potentials and a fit to DFT's volumes"}, "values": {"filled_shells": {"K 3p": {"electrons_per_atom": 6.0, "centre_eV": -13.05, "lower_mark_eV": -13.1, "upper_mark_eV": -12.6}, "Sb 5s": {"electrons_per_atom": 2.0, "centre_eV": -7.81, "lower_mark_eV": -12.3, "upper_mark_eV": -0.1}, "Sb 5p": {"electrons_per_atom": 2.4, "centre_eV": null, "lower_mark_eV": null, "upper_mark_eV": -3.2}, "I 5p": {"electrons_per_atom": 5.5, "centre_eV": -1.24, "lower_mark_eV": -2.9, "upper_mark_eV": -0.4}}, "shares_within_0.3_eV_of_the_valence_band_top_percent": {"I 5p": 81, "Sb 5s": 16, "the rest": 3}, "shares_within_0.3_eV_of_the_conduction_band_bottom_percent": {"Sb 5p": 54, "I 5p": 25, "the rest": 21}, "shares_of_the_highest_filled_state_percent": {"I 5p": 80, "Sb 5s": 18, "the rest": 2}, "shares_of_the_lowest_empty_state_percent": {"Sb 5p": 55, "I 5p": 20, "the rest": 26}}, "ground_state": {"method": "r²SCAN+rVV10", "program": "our DFT code", "energy_above_hull_meV_per_atom": 59, "magnetic_order": "none"}, "notes_on_the_results": {"notes": ["Part of Sb 5p lies far down, among the s bands, which pull its lower mark down to −10.7 eV, and can pull its centre too, which comes out at −3.89 eV, so neither is given as a value.", "The highest energy at which K 3p holds most of the states is −13.02 eV, and the next band begins 0.60 eV above that."]}, "run_times": {"this_property": ["Our DFT code, r²SCAN+rVV10 single point with density of states (10 atoms, 4×4×4 k-mesh, 8×8×8 k-mesh for the density of states): 15 s on 16 vCPUs (AMD EPYC)."]}}